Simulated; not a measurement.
{"title": "Pd dissolved in TaB₂", "series": ["Guests in TaB₂, between the sites", "Guests in TaB₂, on the B site", "Guests in TaB₂, on the Ta site", "Pd in conducting borides, oxides and phosphides, between the sites", "Pd in conducting borides, oxides and phosphides, on a metal's site", "Pd in conducting borides, oxides and phosphides, on a non-metal's site"], "method": "Plane-wave PAW DFT in our DFT code, in a neutral periodic cell of the ideal crystal, of fixed size, at 0 K, with no zero-point energy or spin–orbit coupling. The learned potential PET-OMat-S 1.0 proposed starting structures, and gives none of the values. r²SCAN relaxed them with quicker settings: a 2×2×2 k-mesh, a smearing of 0.2 eV, coarser grids, larger cores for a host's late metals, and plane waves that fade out around 390 eV. r²SCAN's energies are single points at those structures, on a 6×6×5 mesh (interpolated from a coarser one) with that cutoff at 390 eV and a search for lower electronic and magnetic states, and are extrapolated from a smearing of 0.1 eV to none. PBEsol, RPBE and optB86b-vdW gave single points on the coarse mesh, with spin only where r²SCAN has moments and with those structures stretched to each one's own lattice, and take r²SCAN's correction for the mesh. Tantalum has 13 valence electrons.", "definitions": "A solution energy is that of putting one guest atom in the crystal, and is positive where that costs energy. The guest comes from face-centred cubic Pd. A removed host atom joins its own pure element (body-centred cubic Ta; α-rhombohedral B), so energies for different sites aren't for one equilibrium. A relaxation volume is by how much the defect would swell the crystal at a fixed shape (which the bulk modulus also assumes), from the cell's pressure. The strain energy is roughly what that swelling would take off the solution energy, and hasn't been taken off.", "known_errors": "These solution energies haven't been checked against measurements. In tests, a final mesh 1.6 times as dense moved 9 solution energies by 0.03 eV on average (0.9% of their size, and 0.06 eV at most). Cells of twice the size moved 15 solution energies by 0.05 eV on average (1.4% of their size, and 0.19 eV at most). VASP in our DFT code's place moved 9 solution energies by 0.01 eV on average (0.3% of their size, and 0.03 eV at most).", "host": {"name": "TaB₂", "structure": "AlB₂ type", "space_group": "P6/mmm (191)", "r²SCAN lattice constants, Å": [3.09, 3.09, 3.304], "r²SCAN bulk modulus, GPa": 315, "supercell": "192 sites, at least 12.36 Å from their images", "formation energy, eV per atom": {"r²SCAN": -0.68, "PBEsol": -0.71, "RPBE": -0.63, "optB86b-vdW": -0.66}, "r²SCAN mean Bader charges, e": {"Ta": 1.53, "B": -0.76}}, "sites": {"on the Ta site": {"solution energy, eV": {"against pure Ta": {"r²SCAN": 2.36, "PBEsol": 2.5, "RPBE": 2.23, "optB86b-vdW": 2.35}}, "agreement": "r²SCAN, PBEsol, RPBE and optB86b-vdW put it from 2.23 to 2.50 eV, a spread of 11% of r²SCAN's value.", "in r²SCAN": {"guest's nearest atoms' distances, Å": {"B": [2.19, 2.19, 2.19, 2.19, 2.5, 2.5, 2.5, 2.5, 2.81, 2.81, 2.81, 2.82], "Ta": [2.65]}, "guest's Bader charge, e": -0.09, "guest's Bader volume, Å³": 13.1, "guest's moment, μB": 0.0, "relaxation volume, Å³": 3.1, "those distances in the perfect crystal, Å": {"B": [2.43, 2.43, 2.43, 2.43, 2.43, 2.43, 2.43, 2.43, 2.43, 2.43, 2.43, 2.43], "Ta": [3.09, 3.09, 3.09, 3.09, 3.09, 3.09]}, "guest's distance from the site, Å": 0.57, "largest move of a host atom, Å": 0.13, "strain energy of the fixed cell, eV": 0.01, "atoms around the guest (x y z from it, Å)": "B -0.99 0.91 -1.72; B -0.99 0.91 1.73; B -0.99 -0.92 -1.72; B -0.99 -0.92 1.72; B 0.58 1.77 -1.66; B 0.58 1.77 1.66; B 0.58 -1.78 -1.66; B 0.58 -1.78 1.66; Ta -2.65 0.00 0.00; B 2.11 0.88 -1.64; B 2.11 0.88 1.65; B 2.11 -0.88 -1.64; B 2.11 -0.89 1.65; Ta -0.99 2.70 0.00; Ta -0.99 -2.70 0.00; Ta 2.11 2.66 0.00; Ta 2.11 -2.66 0.00; Ta 0.59 0.00 -3.35; Ta 0.59 0.00 3.35"}}, "on the B site": {"solution energy, eV": {"against pure B": {"r²SCAN": 1.93, "PBEsol": 2.02, "RPBE": 1.91, "optB86b-vdW": 1.98}}, "agreement": "r²SCAN, PBEsol, RPBE and optB86b-vdW put it from 1.91 to 2.02 eV, a spread of 6% of r²SCAN's value.", "in r²SCAN": {"guest's nearest atoms' distances, Å": {"B": [2.0, 2.0, 2.0]}, "guest's Bader charge, e": -1.29, "guest's Bader volume, Å³": 14.7, "guest's moment, μB": 0.0, "relaxation volume, Å³": 14.6, "those distances in the perfect crystal, Å": {"B": [1.78, 1.78, 1.78]}, "guest's distance from the site, Å": 0.0, "largest move of a host atom, Å": 0.22, "strain energy of the fixed cell, eV": 0.12, "atoms around the guest (x y z from it, Å)": "B 1.73 1.00 0.00; B -1.73 1.00 0.00; B 0.00 -2.00 0.00; Ta 0.00 1.89 1.78; Ta 0.00 1.89 -1.78; Ta -1.64 -0.96 -1.78; Ta 1.64 -0.95 -1.78; Ta -1.64 -0.95 1.78; Ta 1.64 -0.96 1.78; B 1.57 2.70 0.00; B -1.57 2.70 0.00; B -3.13 0.00 0.00; B 3.13 0.00 0.00; B -1.56 -2.71 0.00; B 1.56 -2.71 0.00; B 0.00 -0.01 -3.29; B 0.00 -0.01 3.29"}}, "added, as an interstitial": {"solution energy, eV": {"r²SCAN": 6.64, "PBEsol": 6.7, "RPBE": 6.35, "optB86b-vdW": 6.49}, "agreement": "r²SCAN, PBEsol, RPBE and optB86b-vdW put it from 6.35 to 6.70 eV, a spread of 5% of r²SCAN's value.", "in r²SCAN": {"form": "The guest is on a site of B, 0.02 Å from its centre. Empty or shared site: B (1.8 Å from the guest). An atom of B (2.1 Å from the guest) lies off the sites, 1.55 Å from an atom of B. An atom of B (2.1 Å from the guest) lies off the sites, 1.55 Å from an atom of B.", "guest's nearest atoms' distances, Å": {"B": [2.0, 2.0, 2.08, 2.08]}, "guest's moment, μB": 0.0, "relaxation volume, Å³": 24.8, "atoms around the guest (x y z from it, Å)": "B -1.72 1.03 0.00; B 1.72 1.03 0.00; B 0.00 -1.93 -0.77; B 0.00 -1.93 0.78; Ta 0.00 1.90 -1.79; Ta 0.00 1.90 1.79; Ta -1.65 -0.90 1.87; Ta 1.65 -0.90 1.87; Ta 1.65 -0.90 -1.87; Ta -1.65 -0.90 -1.87; B -1.42 -2.63 0.00; B 1.42 -2.63 0.00; B -3.10 0.02 0.00; B 3.10 0.02 0.00; B 1.57 2.72 0.00; B -1.57 2.72 0.00; B 0.00 0.02 -3.34; B 0.00 0.02 3.34", "strain energy of the fixed cell, eV": 0.34}}}, "notes_on_the_results": {"doubts": ["In r²SCAN this ideal crystal would gain by forming vacancies at any chemical potentials, so a real one probably differs from it, and nothing is given for an equilibrium."]}, "run_times": ["r²SCAN relaxation of the perfect supercell, in our DFT code (192 atoms): 106 s on 16 vCPUs (AMD EPYC).", "r²SCAN single points at the full cutoff, on the fine mesh with a search for lower electronic states, and on the coarse mesh, in our DFT code (192 atoms): 793 s on 16 vCPUs (AMD EPYC).", "single points in PBEsol, RPBE, optB86b-vdW, in our DFT code (192 atoms): 202 s on 8 vCPUs (AMD EPYC).", "relaxations of a reference crystal or molecule in each functional, in our DFT code, 8 runs (1 to 36 atoms): 5 to 49 s each on 8 vCPUs (AMD EPYC, Intel Xeon).", "a search for single sites' forms with the learned potential PET-OMat-S 1.0, which only proposes structures, 2 runs (192 atoms): 101 to 132 s each on 4 vCPUs (AMD EPYC).", "r²SCAN relaxations of one site, in our DFT code, 2 runs (192 atoms): 156 s each on 8 vCPUs (AMD EPYC 9755).", "r²SCAN single points at the full cutoff, on the fine mesh with a search for lower electronic states, and on the coarse mesh, in our DFT code, 8 runs (192 to 193 atoms): 35 to 47 s each on one H100.", "single points in PBEsol, RPBE, optB86b-vdW, in our DFT code, 3 runs (192 to 193 atoms): 13 to 35 s each on one H100.", "a search for forms and paths with the learned potential PET-OMat-S 1.0, which only proposes structures (193 atoms): 5,631 s on 8 vCPUs (AMD EPYC).", "a stretch of the search for the lowest path, which is many r²SCAN relaxations and elastic bands, in our DFT code, 2 runs (193 atoms): 1,305 to 1,719 s each on one H100.", "a search for forms and paths with the learned potential PET-MAD-S 1.6, which only proposes structures (193 atoms): 4,272 s on 8 vCPUs (Intel Xeon)."]}